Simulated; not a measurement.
{"formula": "V2RuSi", "space_group": "Ama2", "property": "orbital make-up of the electronic states", "method": {"name": "r²SCAN, with Löwdin's projections of the states", "program": "our DFT code", "known_error": "In our tests on 61 crystals, our DFT code and VASP agreed within 0.05 eV on a centre and 1 point on a share nine times in ten, but another choice of orbitals often changes a share by 10 to 60% of itself, and typically moves a centre by 0.1 eV, or by 0.3 for an early metal's d and 0.7 for a metal's p."}, "notes": ["Our DFT code projects the states on free atoms' orbitals, made orthogonal by Löwdin's method, and our own script averages over energy, so counts and shares are approximate.", "A shell's centre is the mean energy of the middle 80% of its filled states, over all its element's atoms, and its marks are the means around their 10% and 90% points. Its count includes its share of the bonds, so a formally empty shell has one too.", "Energies are from the Fermi level, and states are counted down to −12 eV, or −17 for V 3d and Si 3p. A shell may have gaps between its marks, so its centre is a mean and needn't be a level. Weight in a distant band can pull a mark far out, and the centre too.", "Densities of states are of both spins, and are converged to about 5%, except beside narrow peaks and in dips. Those at the Fermi level are averaged over about 0.1 eV, so beside a steep edge they take in its tail.", "The rest of the states lies in shells that aren't named, such as most elements' outer s, or in no orbital, as between the atoms. Most metals' empty p shells aren't projected on, so their neighbours' counts and shares take in part of that weight."], "structure": {"cell": {"a": 4.597, "b": 6.676, "c": 6.642}, "sites": [["V", "4a", 0, 0, 0], ["V", "4b", 0.25, 0.117, 0.3747], ["Ru", "4b", 0.25, 0.3679, 0.123], ["Si", "4b", 0.25, 0.25, 0.7454]], "relaxed_in": "r²SCAN", "starting_structure": "a guess, made by putting other elements into another crystal's structure, and relaxing or resizing it with learned potentials"}, "values": {"filled_shells": {"V 3d": {"electrons_per_atom": 4.0, "centre_eV": -2.28, "lower_mark_eV": -5.0, "upper_mark_eV": -0.6}, "Ru 4d": {"electrons_per_atom": 7.4, "centre_eV": -3.63, "lower_mark_eV": -5.7, "upper_mark_eV": -1.4}, "Si 3p": {"electrons_per_atom": 3.0, "centre_eV": -4.42, "lower_mark_eV": -6.3, "upper_mark_eV": -1.7}}, "states_at_the_fermi_level_per_eV_per_atom": 0.54, "mean_states_per_eV_per_atom_in_ranges_from_the_fermi_level": {"−1.5 to 0 eV": 0.71, "−0.3 to 0 eV": 0.53, "0 to 0.3 eV": 0.6, "0 to 1.5 eV": 0.97}, "shares_at_the_fermi_level_percent": {"V 3d": 68, "Ru 4d": 20, "Si 3p": 5, "the rest": 7}, "states_at_the_fermi_level_per_eV_per_atom_of_its_element": {"V 3d": 0.74, "Ru 4d": 0.43, "Si 3p": 0.11}}, "ground_state": {"method": "r²SCAN", "program": "our DFT code", "energy_above_hull_meV_per_atom": 12, "magnetic_order": "none"}, "notes_on_the_results": {"notes": ["Within 1.5 eV of the Fermi level the density of states, per eV and atom and averaged over about 0.1 eV, is highest (1.65) at the upper end of that range. Within 1.5 eV of the Fermi level it is lowest (0.50) at −0.35 eV."]}, "run_times": {"this_property": ["Our DFT code, r²SCAN single point with density of states (8 atoms, 8×8×8 k-mesh, 14×14×14 k-mesh for the density of states): 37 s on 16 vCPUs (AMD EPYC)."]}}